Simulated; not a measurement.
{"series": "Core-level shifts of the host's atoms around a guest on a site of Ga next to a vacancy of P in zinc-blende GaP", "what_changes": "the guest and the charge, and with them at times the shape or the kind of site", "about": "These values are gathered from the members' own records, and the series may have further members that aren't given here. A pair of members is compared in the methods that have both. The methods disagree on it if two put it in opposite orders, each by more than any stated margin, and it's otherwise too close to tell if one is within that margin. Signs are counted likewise. A percentage is null where the mean size is within the margin. Agreement between methods doesn't show that they're right.", "quantities": [{"quantity": "the P 2p shift of any P that is bonded to H, or else of the defect's own P, or else of the one whose bonds it changes most, or if our count of bonds finds none, of the one within 5.5 Å that has the largest initial-state shift, against its own site in the perfect crystal (or, if it's on none, the mean of the sites), in eV", "methods_and_checks": ["Each is a ΔSCF shift in VASP, with a whole core hole, on r²SCAN's structure in a cell of 216 sites, and is positive for a higher binding energy. A small v is a vacancy. This method missed its lab check: r²SCAN's shifts of hosts' atoms were a mean 56% off those measured for the same bonds at surfaces, at interfaces and in films, mostly too large at charged defects and too small at neutral ones, and its shifts of guests were 89% off. That of Si–H in silicon had the wrong sign, and no metal's line was checked. In our tests on a few gas molecules, the frozen core of this PAW file for P made P 2p shifts about 8% larger than all-electron ΔSCF's in PySCF. With one k-point, atoms that should be alike beside a deep defect in silicon can differ in their places and shifts, and the most shifted of them is the one given. This host has shown the same error."], "members": [{"member": "Cd_Ga–v_P(+2)", "note": "The P is on or near a site of its own, 2.4 Å from the nearest part of the defect, and has 3 Ga at 2.32 to 2.36 Å and 1 Cd at 2.45 Å.", "r²SCAN": 0.16, "HSE06": 0.16, "PBEsol": 0.18}, {"member": "Cd_Ga–v_P(-2)", "note": "The P is on or near a site of its own, 2.6 Å from the nearest part of the defect, and has 3 Ga at 2.32 to 2.33 Å and 1 Cd at 2.59 Å.", "r²SCAN": -1.03, "HSE06": -1.05, "PBEsol": -0.94}, {"member": "Cd_Ga–v_P(0)", "note": "The P is on or near a site of its own, 2.6 Å from the nearest part of the defect, and has 3 Ga at 2.33 to 2.36 Å and 1 Cd at 2.65 Å.", "r²SCAN": -0.51, "HSE06": -0.52, "PBEsol": -0.45}, {"member": "Mg_Ga–v_P(+2)", "note": "The P is on or near a site of its own, 2.4 Å from the nearest part of the defect, and has 3 Ga at 2.32 to 2.36 Å and 1 Mg at 2.41 Å.", "r²SCAN": 0.01, "HSE06": 0.01, "PBEsol": 0.02}, {"member": "Mg_Ga–v_P(-2)", "note": "The P is on or near a site of its own, 2.5 Å from the nearest part of the defect, and has 3 Ga at 2.32 to 2.34 Å and 1 Mg at 2.52 Å.", "r²SCAN": -1.07, "HSE06": -1.08, "PBEsol": -0.99}, {"member": "Mg_Ga–v_P(0)", "note": "The P is on or near a site of its own, 2.5 Å from the nearest part of the defect, and has 3 Ga at 2.33 to 2.34 Å and 1 Mg at 2.49 Å.", "r²SCAN": -0.58, "HSE06": -0.58, "PBEsol": -0.53}, {"member": "Si_Ga–v_P(0)", "note": "The P is on or near a site of its own, 2.3 Å from the nearest part of the defect, and has 1 Si at 2.32 Å and 3 Ga at 2.36 to 2.38 Å. Another P's initial-state shift in r²SCAN is the other way, -0.19 eV against this one's +0.10.", "r²SCAN": 0.07, "HSE06": 0.06, "PBEsol": 0.06}, {"member": "Zn_Ga–v_P(+2)", "note": "The P is on or near a site of its own, 2.3 Å from the nearest part of the defect, and has 1 Zn at 2.29 Å and 3 Ga at 2.34 to 2.37 Å.", "r²SCAN": 0.26, "HSE06": 0.25, "PBEsol": 0.27}, {"member": "Zn_Ga–v_P(0)", "note": "The P is on or near a site of its own, 2.3 Å from the nearest part of the defect, and has 1 Zn at 2.29 Å and 3 Ga at 2.34 to 2.36 Å. Another P's initial-state shift in r²SCAN is the other way, +0.22 eV against this one's -0.29.", "r²SCAN": -0.26, "HSE06": -0.28, "PBEsol": -0.23}], "agreement": {"margin": 0.1, "all methods": {"on_each_member's_sign": {"agree": 7, "disagree": 0, "too_close_to_tell": 2}, "on_each_pair's_order": {"agree": 31, "disagree": 0, "too_close_to_tell": 5}}, "HSE06 against r²SCAN": {"on_each_member's_sign": {"agree": 7, "disagree": 0, "too_close_to_tell": 2}, "on_each_pair's_order": {"agree": 31, "disagree": 0, "too_close_to_tell": 5}, "mean_difference": -0.00889, "mean_absolute_difference_as_percent_of_the_mean_size": 2.0, "mean_absolute_difference_in_changes_between_members_as_percent_of_their_mean_size": 1.5}, "PBEsol against r²SCAN": {"on_each_member's_sign": {"agree": 7, "disagree": 0, "too_close_to_tell": 2}, "on_each_pair's_order": {"agree": 31, "disagree": 0, "too_close_to_tell": 5}, "mean_difference": 0.0378, "mean_absolute_difference_as_percent_of_the_mean_size": 9.1, "mean_absolute_difference_in_changes_between_members_as_percent_of_their_mean_size": 6.9}}}, {"quantity": "the Ga 2p shift of the defect's own Ga, or else of the one whose bonds it changes most, or if our count of bonds finds none, of the one within 5.5 Å that has the largest initial-state shift, against its own site in the perfect crystal (or, if it's on none, the mean of the sites), in eV", "methods_and_checks": ["Each is a ΔSCF shift in VASP, with a whole core hole, on r²SCAN's structure in a cell of 216 sites, and is positive for a higher binding energy. A small v is a vacancy. This method missed its lab check: r²SCAN's shifts of hosts' atoms were a mean 56% off those measured for the same bonds at surfaces, at interfaces and in films, mostly too large at charged defects and too small at neutral ones, and its shifts of guests were 89% off. That of Si–H in silicon had the wrong sign, and no metal's line was checked. With one k-point, atoms that should be alike beside a deep defect in silicon can differ in their places and shifts, and the most shifted of them is the one given. This host has shown the same error."], "members": [{"member": "Cd_Ga–v_P(+2)", "note": "The Ga is on or near a site of its own, 2.9 Å from the nearest part of the defect, and has 3 P at 2.29 to 2.30 Å. With the hole the lowest empty level lies only 0.12 eV in PBEsol above the highest filled one, at this k-point. So some charge may have fallen towards that hole, or another final state may lie close by, and this shift is less sure.", "r²SCAN": 1.19, "HSE06": 1.29, "PBEsol": 1.1}, {"member": "Cd_Ga–v_P(-2)", "note": "The Ga is on or near a site of its own, 2.1 Å from the nearest part of the defect, and has 3 P at 2.41 to 2.51 Å and 1 Cd at 2.74 Å.", "r²SCAN": -1.29, "HSE06": -1.29, "PBEsol": -1.19}, {"member": "Cd_Ga–v_P(0)", "note": "The Ga is on or near a site of its own, 2.3 Å from the nearest part of the defect, and has 3 P at 2.36 to 2.37 Å and 1 Cd at 3.12 Å. With the hole the far atoms feel only part of the charge that they do of a hole in the perfect crystal (70% in r²SCAN and 68% in PBEsol). So some charge may have fallen towards that hole, or another final state may lie close by, and this shift is less sure.", "r²SCAN": 0.03, "HSE06": 0.12, "PBEsol": 0.01}, {"member": "Mg_Ga–v_P(+2)", "note": "The Ga is on or near a site of its own, 2.9 Å from the nearest part of the defect, and has 3 P at 2.29 to 2.30 Å. With the hole the far atoms feel only part of the charge that they do of a hole in the perfect crystal (73% in PBEsol). So some charge may have fallen towards that hole, or another final state may lie close by, and this shift is less sure.", "r²SCAN": 1.13, "HSE06": 1.26, "PBEsol": 1.03}, {"member": "Mg_Ga–v_P(-2)", "note": "The Ga is on or near a site of its own, 2.0 Å from the nearest part of the defect, and has 3 P at 2.43 to 2.52 Å and 1 Mg at 2.87 Å.", "r²SCAN": -1.42, "HSE06": -1.43, "PBEsol": -1.31}, {"member": "Mg_Ga–v_P(0)", "note": "The Ga is on or near a site of its own, 2.1 Å from the nearest part of the defect, and has 3 P at 2.38 to 2.41 Å. With the hole the far atoms feel only part of the charge that they do of a hole in the perfect crystal (70% in PBEsol). So some charge may have fallen towards that hole, or another final state may lie close by, and this shift is less sure.", "r²SCAN": -0.11, "HSE06": -0.03, "PBEsol": -0.11}, {"member": "Si_Ga–v_P(0)", "note": "The Ga is on or near a site of its own, 1.9 Å from the nearest part of the defect, and has 3 P at 2.40 to 2.55 Å and 1 Ga at 2.77 Å.", "r²SCAN": -0.33, "HSE06": -0.28, "PBEsol": -0.3}, {"member": "Zn_Ga–v_P(+2)", "note": "The Ga is on or near a site of its own, 2.9 Å from the nearest part of the defect, and has 3 P at 2.29 to 2.30 Å.", "r²SCAN": 1.13, "HSE06": 1.25, "PBEsol": 1.03}, {"member": "Zn_Ga–v_P(0)", "note": "The Ga is on or near a site of its own, 2.0 Å from the nearest part of the defect, and has 3 P at 2.39 to 2.47 Å and 1 Ga at 3.07 Å.", "r²SCAN": -0.18, "HSE06": -0.12, "PBEsol": -0.17}], "agreement": {"margin": 0.1, "all methods": {"on_each_member's_sign": {"agree": 7, "disagree": 0, "too_close_to_tell": 2}, "on_each_pair's_order": {"agree": 32, "disagree": 0, "too_close_to_tell": 4}}, "HSE06 against r²SCAN": {"on_each_member's_sign": {"agree": 7, "disagree": 0, "too_close_to_tell": 2}, "on_each_pair's_order": {"agree": 32, "disagree": 0, "too_close_to_tell": 4}, "mean_difference": 0.0689, "mean_absolute_difference_as_percent_of_the_mean_size": 9.4, "mean_absolute_difference_in_changes_between_members_as_percent_of_their_mean_size": 5.0}, "PBEsol against r²SCAN": {"on_each_member's_sign": {"agree": 8, "disagree": 0, "too_close_to_tell": 1}, "on_each_pair's_order": {"agree": 32, "disagree": 0, "too_close_to_tell": 4}, "mean_difference": -0.00667, "mean_absolute_difference_as_percent_of_the_mean_size": 8.2, "mean_absolute_difference_in_changes_between_members_as_percent_of_their_mean_size": 8.2}}}]}